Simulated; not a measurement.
{"formula": "CsP15", "space_group": "P-1", "property": "band gap", "method": {"name": "HSE06, without phonons or spin–orbit coupling, but for the values that name the coupling", "program": "dft", "known_error": "In our tests on 150 semiconductors to which it gave 1 to 4 eV, HSE06 missed the measured gap by 0.3 eV on average, and was up to about 1 eV too narrow in ionic ones."}, "notes": ["HSE06's band edges were sought on its k-mesh, at points where the ground state's bands lie at or near their edges, and where its own levels pointed to a narrower gap. So a place that symmetry doesn't fix is usually taken from those bands, and is only rough.", "Coordinates of k are in the reciprocal axes of the conventional cell."], "structure": {"cell": {"a": 7.299, "b": 9.23, "c": 12.741, "alpha": 88.76, "beta": 78.6, "gamma": 70.95}, "sites": [["Cs", "2i", 0.2203, 0.2874, 0.4971], ["P", "2i", 0.0115, 0.0719, 0.6982], ["P", "2i", 0.0132, 0.1565, 0.0826], ["P", "2i", 0.0279, 0.6064, 0.8616], ["P", "2i", 0.1087, 0.6037, 0.6897], ["P", "2i", 0.1152, 0.7312, 0.1855], ["P", "2i", 0.2022, 0.9158, 0.7932], ["P", "2i", 0.2526, 1.0019, 0.2953], ["P", "2i", 0.3043, 0.039, 0.12], ["P", "2i", 0.2945, 0.6175, 0.3026], ["P", "2i", 0.3133, 0.5163, 0.917], ["P", "2i", 0.3303, 0.7109, 0.68], ["P", "2i", 0.3372, 0.8082, 0.0603], ["P", "2i", 0.3866, 0.2713, 0.879], ["P", "2i", 0.4863, 0.7649, 0.2961], ["P", "2i", 0.4757, 0.407, 0.207]], "relaxed_in": "r²SCAN+rVV10", "starting_structure": "a guess, made by putting other elements into another crystal's structure, and relaxing or resizing it with learned potentials"}, "values": {"band_gap_eV": 2.01, "gap_type": "indirect", "valence_top_at": "near k = (0.01, 0.25, −0.14)", "conduction_bottom_at": "zone-boundary point k = (0.5, 0.5, 0.5)", "least_direct_gap_eV": 2.14, "least_direct_gap_at": "zone-boundary point k = (0.5, 0.5, 0.5)", "band_gap_with_spin_orbit_eV": 2.01}, "ground_state": {"method": "r²SCAN+rVV10", "program": "dft", "energy_above_hull_meV_per_atom": 0, "band_gap_eV": 1.48, "magnetic_order": "none"}, "notes_on_the_results": {"notes": ["Spin–orbit coupling doesn't change the gap in r²SCAN on this structure, and so is taken not to change HSE06's."]}, "run_times": {"this_property": ["HSE06 single point with band energies (32 atoms, 12 k-points, bands at 7 k-points): 18 s on 32 vCPUs (AMD EPYC).", "r²SCAN single point, 2 runs (32 atoms): 9 s (12 k-points) and 28 s (60 k-points) on 16 vCPUs (Intel Xeon).", "r²SCAN single point with band energies, 3 runs (32 atoms, 12 k-points): from 7 s (bands at 15 k-points) to 15 s (bands at 46 k-points) on 16 vCPUs (AMD EPYC), summing to 34 s.", "r²SCAN+SOC single point with band energies (32 atoms, 12 k-points, with a search for the band edges over many further k-points): 27 s on 16 vCPUs (Intel Xeon).", "Together these used 36 vCPU-minutes.", "Of these, the runs added for a study of the band edges with spin–orbit coupling (methods run: r²SCAN, r²SCAN+SOC) used 26 vCPU-minutes.", "A calculation may also rest on runs that weren't added for it."]}}